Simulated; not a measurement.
{"formula": "KLi2Ga2Ge2", "space_group": "R-3m", "property": "Bader charges", "method": {"name": "r²SCAN, with Bader's analysis of the density", "program": "our DFT code", "known_error": "In our tests on over 100 crystals, our DFT code's and VASP's mean charges of an element differed by 0.01 e in the median, and by about 0.3 e at most, in perchlorates, where our DFT code's match a calculation with all the electrons."}, "notes": ["A Bader charge is not an oxidation state: in a salt it's usually smaller, and in an alloy it also counts how the atoms share the space.", "Our own script averages the atoms' charges, and gives any maximum of the density on a bond between two like atoms of a non-metal or metalloid to those atoms.", "Electrons between the atoms, as in an electride, count as an atom's unless the density has a maximum there."], "values": {"mean_charges_e": {"K": 0.76, "Li": 0.85, "Ga": -0.31, "Ge": -0.93}, "mean_basin_volumes_Å3": {"K": 22.8, "Li": 3.5, "Ga": 23.5, "Ge": 33.5}}, "structure": {"cell": {"a": 4.243, "c": 27.686}, "sites": [["K", "3a", 0, 0, 0], ["Li", "6c", 0, 0, 0.1465], ["Ga", "6c", 0, 0, 0.447], ["Ge", "6c", 0, 0, 0.2456]], "relaxed_in": "r²SCAN", "starting_structure": "a guess, made by putting other elements into another crystal's structure, and relaxing or resizing it with learned potentials"}, "ground_state": {"method": "r²SCAN", "program": "our DFT code", "energy_above_hull_meV_per_atom": 2, "magnetic_order": "none"}, "run_times": {"this_property": ["Our DFT code, r²SCAN single point with Bader charges (7 atoms, 722 k-points): 21 s on 4 vCPUs (Intel Xeon)."]}}